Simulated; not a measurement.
{"formula": "FrPaBr6", "space_group": "R-3m", "property": "orbital make-up of the electronic states", "method": {"name": "r²SCAN+rVV10, with Löwdin's projections of the states", "program": "our DFT code", "known_error": "In our tests on 61 crystals, our DFT code and VASP agreed within 0.05 eV on a centre and 1 point on a share nine times in ten, but another choice of orbitals often changes a share by 10 to 60% of itself, and typically moves a centre by 0.1 eV, or by 0.3 for an early metal's d and 0.7 for a metal's p."}, "notes": ["Our DFT code projects the states on free atoms' orbitals, made orthogonal by Löwdin's method, and our own script averages over energy, so counts and shares are approximate.", "A shell's centre is the mean energy of the middle 80% of its filled states, over all its element's atoms, and its marks are the means around their 10% and 90% points. Its count includes its share of the bonds, so a formally empty shell has one too.", "Energies are from the valence-band top, and states are counted down to −12 eV, or −17 for Pa 6d and Br 4p. A shell may have gaps between its marks, so its centre is a mean and needn't be a level. Weight in a distant band can pull a mark far out, and the centre too.", "In reality the 5f states of Pa are much changed by spin–orbit coupling and by correlation, which are left out, so their figures are only a rough guide.", "The shares of the highest filled and the lowest empty state are means over any states that are degenerate with them. Those within 0.3 eV can differ, since a flatter band nearby can outweigh that state.", "The rest of the states lies in shells that aren't named, such as most elements' outer s, or in no orbital, as between the atoms. Most metals' empty p shells aren't projected on, so their neighbours' counts and shares take in part of that weight.", "The d shell of Pa is wide enough to take in part of the neighbours' states, so its weight in the filled states can be too high.", "These states are calculated without spin–orbit coupling, which would split Br 4p.", "The remaining notes are on the crystal's structure and ground state.", "Nearly all the compounds of Fr from which the hull is built are copies of like elements' compounds, so a missing competing phase is likelier than usual.", "Few compounds of Pa have been made, so a missing competing phase is likelier than usual.", "Where empty 5f levels set the gap, that in r²SCAN+rVV10 can be far narrower than a hybrid functional's, and we haven't tested it against measurement.", "With spin–orbit coupling a gap in r²SCAN+rVV10 is usually too narrow, so it needn't be nearer the real one than the gap without."], "structure": {"cell": {"a": 7.473, "c": 20.39}, "sites": [["Fr", "3a", 0, 0, 0], ["Pa", "3b", 0, 0, 0.5], ["Br", "18h", 0.1701, 0.8299, 0.4231]], "relaxed_in": "r²SCAN+rVV10", "starting_structure": "a guess, made by putting other elements into another crystal's structure, with its cell estimated from like compounds, by learned potentials and a fit to DFT's volumes"}, "values": {"filled_shells": {"Pa 6d": {"electrons_per_atom": 2.6, "centre_eV": null, "lower_mark_eV": null, "upper_mark_eV": -1.6}, "Pa 5f": {"electrons_per_atom": 1.6, "centre_eV": -1.05, "lower_mark_eV": -1.6, "upper_mark_eV": -0.6}, "Br 4p": {"electrons_per_atom": 5.2, "centre_eV": -1.42, "lower_mark_eV": -2.6, "upper_mark_eV": -0.4}}, "shares_within_0.3_eV_of_the_valence_band_top_percent": {"Br 4p": 98, "Pa 5f": 1, "the rest": 1}, "shares_within_0.3_eV_of_the_conduction_band_bottom_percent": {"Pa 5f": 94, "Br 4p": 5, "the rest": 1}, "shares_of_the_highest_filled_state_percent": {"Br 4p": 99}, "shares_of_the_lowest_empty_state_percent": {"Pa 5f": 100}}, "ground_state": {"method": "r²SCAN+rVV10", "program": "our DFT code", "energy_above_hull_meV_per_atom": 0, "magnetic_order": "none"}, "notes_on_the_results": {"notes": ["Part of Pa 6d lies far down, among the s bands, which pull its lower mark down to −13.7 eV, and can pull its centre too, which comes out at −3.96 eV, so neither is given as a value."]}, "run_times": {"this_property": ["Our DFT code, r²SCAN+rVV10 single point with density of states (8 atoms, 4×4×4 k-mesh, 9×9×9 k-mesh for the density of states): 18 s on 16 vCPUs (AMD EPYC)."]}}